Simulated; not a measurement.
{"formula": "Ca28Al11", "space_group": "Imm2", "property": "orbital make-up of the electronic states", "method": {"name": "r²SCAN, with Löwdin's projections of the states", "program": "our DFT code", "known_error": "In our tests on 61 crystals, our DFT code and VASP agreed within 0.05 eV on a centre and 1 point on a share nine times in ten, but another choice of orbitals often changes a share by 10 to 60% of itself, and typically moves a centre by 0.1 eV, or by 0.3 for an early metal's d and 0.7 for a metal's p."}, "notes": ["Our DFT code projects the states on free atoms' orbitals, made orthogonal by Löwdin's method, and our own script averages over energy, so counts and shares are approximate.", "A shell's centre is the mean energy of the middle 80% of its filled states, over all its element's atoms, and its marks are the means around their 10% and 90% points. Its count includes its share of the bonds, so a formally empty shell has one too.", "Energies are from the Fermi level, and states are counted down to −17 eV. A shell may have gaps between its marks, so its centre is a mean and needn't be a level. Weight in a distant band can pull a mark far out, and the centre too.", "Densities of states are of both spins, and are converged to about 5%, except beside narrow peaks and in dips. Those at the Fermi level are averaged over about 0.1 eV, so beside a steep edge they take in its tail.", "The rest of the states lies in shells that aren't named, such as most elements' outer s, or in no orbital, as between the atoms. Most metals' empty p shells aren't projected on, so their neighbours' counts and shares take in part of that weight.", "The empty d shell of Ca is projected on for the shares, and not for the counts.", "The d shell of Ca is wide enough to take in part of the neighbours' states, so its weight at the Fermi level can be too high."], "structure": {"cell": {"a": 5.398, "b": 61.63, "c": 7.616}, "sites": [["Ca", "2a", 0, 0, 0], ["Ca", "2b", 0, 0.5, 0.1888], ["Ca", "4d", 0, 0.0441, 0.6271], ["Ca", "4d", 0, 0.0589, 0.0818], ["Ca", "4d", 0, 0.1177, 0.7674], ["Ca", "4d", 0, 0.1368, 0.2043], ["Ca", "4d", 0, 0.1765, 0.8333], ["Ca", "4d", 0, 0.2248, 0.2096], ["Ca", "4d", 0, 0.2371, 0.7408], ["Ca", "4d", 0, 0.294, 0.0643], ["Ca", "4d", 0, 0.3179, 0.6466], ["Ca", "4d", 0, 0.3536, 0.0232], ["Ca", "4d", 0, 0.4046, 0.6566], ["Ca", "4d", 0, 0.4162, 0.1347], ["Ca", "4d", 0, 0.4699, 0.795], ["Al", "2a", 0, 0, 0.4133], ["Al", "4d", 0, 0.0909, 0.4072], ["Al", "4d", 0, 0.1802, 0.4207], ["Al", "4d", 0, 0.2732, 0.4473], ["Al", "4d", 0, 0.3611, 0.4326], ["Al", "4d", 0, 0.4563, 0.3947]], "relaxed_in": "r²SCAN", "starting_structure": "a guess, made by putting other elements into another crystal's structure, and relaxing or resizing it with learned potentials"}, "values": {"filled_shells": {"Al 3p": {"electrons_per_atom": 3.8, "centre_eV": -0.98, "lower_mark_eV": -2.2, "upper_mark_eV": -0.3}}, "states_at_the_fermi_level_per_eV_per_atom": 0.2, "mean_states_per_eV_per_atom_in_ranges_from_the_fermi_level": {"−1.5 to 0 eV": 0.76, "−0.3 to 0 eV": 0.55, "0 to 0.3 eV": 0.34, "0 to 1.5 eV": 0.74}, "shares_at_the_fermi_level_percent": {"Ca 3d": 54, "Al 3p": 22, "the rest": 24}, "states_at_the_fermi_level_per_eV_per_atom_of_its_element": {"Ca 3d": 0.15, "Al 3p": 0.15}}, "ground_state": {"method": "r²SCAN", "program": "our DFT code", "energy_above_hull_meV_per_atom": 9, "magnetic_order": "none"}, "notes_on_the_results": {"notes": ["Within 1.5 eV of the Fermi level the density of states, per eV and atom and averaged over about 0.1 eV, is highest (1.50) at −0.45 eV. It stays above half of that from −0.83 to −0.18 eV. Within 1.5 eV of the Fermi level it is lowest (0.20) at the Fermi level."]}, "run_times": {"this_property": ["Our DFT code, r²SCAN single point with density of states, 2 runs (39 atoms, 7×7×7 k-mesh, 12×12×12 k-mesh for the density of states): 23 to 49 min each on 16 vCPUs.", "Of these, the runs added for the analysis of the shells (methods run: r²SCAN) used 6.2 vCPU-hours.", "Of these, the runs added for the analysis of the Fermi level (methods run: r²SCAN) used 13 vCPU-hours.", "A calculation may also rest on runs that weren't added for it."]}}